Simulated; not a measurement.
{"series": "Adsorption of Mo(CO)6 on monoclinic ZrO₂(-111), beyond DFT", "what_changes": "how the surface is ended", "about": "These values are gathered from the members' own records, and the series may have further members that aren't given here. A pair of members is compared in the methods that have both. The methods disagree on it if two put it in opposite orders, each by more than any stated margin, and it's otherwise too close to tell if one is within that margin. Signs are counted likewise. A percentage is null where the mean size is within the margin. Agreement between methods doesn't show that they're right.", "quantities": [{"quantity": "adsorption energy, in eV", "methods_and_checks": ["Plane-wave PAW DFT, with one adsorbate in a periodic slab's cell. A learned potential proposed the poses, r²SCAN+rVV10 relaxed the best, and the other functionals took its lowest structure, which they relaxed again on metals and left as it was elsewhere, so another form may be lower in them. Each value is for the lowest structure found in which the adsorbate stays whole, counted from the clean slab and the free adsorbate, and is negative for binding. A member that reacted in every start, or in effect in its lowest structure, is missing. Reactions weren't searched for and no barrier was calculated, so a member with no remark on a lower product may be only metastable too. Members can also differ in their cell, as each one's coverage shows, and unlike surfaces in their slab's thickness and in how fully they're ended. The methods beyond DFT are single points on r²SCAN+rVV10's structures. The RPA takes the whole slab and PBEsol's orbitals, and rSE adds renormalised single excitations. A CCSD(T)-corrected value is RPA+rSE's on the slab, or failing that r²SCAN+rVV10's, plus CCSD(T)'s difference from it on a capped cluster."], "members": [{"member": "bare monoclinic ZrO₂(-111)", "note": "0.8 per nm²; O bonded to the surface's Zr at 2.20 Å; in r²SCAN+rVV10 its class is unchecked against measurements; in RPA+rSE its class is unchecked against measurements", "RPA+rSE": -1.24, "RPA": -0.92, "r²SCAN+rVV10": -1.41, "rev-vdW-DF2": -0.99, "RPBE-D3": -0.55, "HSE06-D3": -1.56, "ωB97M-V": -1.27}, {"member": "hydroxylated monoclinic ZrO₂(-111), with 4.5 bridging OH per nm²", "note": "0.8 per nm²; O bonded to the surface's Zr at 2.61 Å; in r²SCAN+rVV10 its class is unchecked against measurements; in RPA+rSE its class is unchecked against measurements", "RPA+rSE": -0.71, "RPA": -0.55, "r²SCAN+rVV10": -0.72, "rev-vdW-DF2": -0.51, "RPBE-D3": -0.5, "HSE06-D3": -0.83, "ωB97M-V": -0.76}], "agreement": {"margin": 0.05, "all methods": {"on_each_member's_sign": {"agree": 2, "disagree": 0}, "on_each_pair's_order": {"agree": 0, "disagree": 0, "too_close_to_tell": 1}}, "RPA against RPA+rSE": {"on_each_member's_sign": {"agree": 2, "disagree": 0}, "on_each_pair's_order": {"agree": 1, "disagree": 0}, "mean_difference": 0.24, "mean_absolute_difference_as_percent_of_the_mean_size": 24.6, "mean_absolute_difference_in_changes_between_members_as_percent_of_their_mean_size": 30.2}, "r²SCAN+rVV10 against RPA+rSE": {"on_each_member's_sign": {"agree": 2, "disagree": 0}, "on_each_pair's_order": {"agree": 1, "disagree": 0}, "mean_difference": -0.09, "mean_absolute_difference_as_percent_of_the_mean_size": 9.2, "mean_absolute_difference_in_changes_between_members_as_percent_of_their_mean_size": 30.2}, "rev-vdW-DF2 against RPA+rSE": {"on_each_member's_sign": {"agree": 2, "disagree": 0}, "on_each_pair's_order": {"agree": 1, "disagree": 0}, "mean_difference": 0.225, "mean_absolute_difference_as_percent_of_the_mean_size": 23.1, "mean_absolute_difference_in_changes_between_members_as_percent_of_their_mean_size": 9.4}, "RPBE-D3 against RPA+rSE": {"on_each_member's_sign": {"agree": 2, "disagree": 0}, "on_each_pair's_order": {"agree": 0, "disagree": 0, "too_close_to_tell": 1}, "mean_difference": 0.45, "mean_absolute_difference_as_percent_of_the_mean_size": 46.2, "mean_absolute_difference_in_changes_between_members_as_percent_of_their_mean_size": 90.6}, "HSE06-D3 against RPA+rSE": {"on_each_member's_sign": {"agree": 2, "disagree": 0}, "on_each_pair's_order": {"agree": 1, "disagree": 0}, "mean_difference": -0.22, "mean_absolute_difference_as_percent_of_the_mean_size": 22.6, "mean_absolute_difference_in_changes_between_members_as_percent_of_their_mean_size": 37.7}, "ωB97M-V against RPA+rSE": {"on_each_member's_sign": {"agree": 2, "disagree": 0}, "on_each_pair's_order": {"agree": 1, "disagree": 0}, "mean_difference": -0.04, "mean_absolute_difference_as_percent_of_the_mean_size": 4.1, "mean_absolute_difference_in_changes_between_members_as_percent_of_their_mean_size": 3.8}}}]}